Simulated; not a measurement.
{"series": "Diffusion of Hf along the Σ5 (310)[001] symmetric tilt boundary of metals", "what_changes": "the host", "about": "These values are gathered from the members' own records, and the series may have further members that aren't given here. A pair of members is compared in the methods that have both. The methods disagree on it if two put it in opposite orders, each by more than any stated margin, and it's otherwise too close to tell if one is within that margin. Signs are counted likewise. A percentage is null where the mean size is within the margin. Agreement between methods doesn't show that they're right.", "quantities": [{"quantity": "activation energy in the easiest direction, in eV", "methods_and_checks": ["r²SCAN forms and saddles in the DFT code, from a learned potential's search, with the other methods as single points on those structures, scaled to their own lattices. They're at 0 K, with one defect in a small periodic cell. Each activation energy counts from the lowest state in its own cell, so a boundary that binds the mover can have a higher one than the crystal and still carry more. H, B, C, N and O were made to travel only as interstitials. This sort missed its lab check, of activation energies in metals. Differences between guests in one metal were off by 0.41 eV, or 148% of their measured size. Differences between metals' self-diffusion were off by 0.50 eV, or 54% of their measured size. Most guests' measurements are of the triple product, which includes segregation, and were compared with the route's top over the guest in the perfect crystal. The median of three of our higher-energy boundaries stood for a polycrystal. Each was taken in its easiest direction, though a real polycrystal needs the harder ones too."], "members": [{"member": "Cu (fcc)", "note": "For Hf in place of Cu, with one Cu vacancy, at the boundary: in this narrow cell it can travel through its periodic image, by a closed row of displaced atoms or by leaving a part of itself behind, which is no lone defect's route. Such forms, and the hops whose proposed paths do so, were set aside. For Hf as an interstitial, or on a site beside an interstitial Cu atom, at the boundary: in this narrow cell it can travel through its periodic image, by a closed row of displaced atoms or by leaving a part of itself behind, which is no lone defect's route. Such forms, and the hops whose proposed paths do so, were set aside. ", "r²SCAN": 2.1, "PBEsol": 2.1, "RPBE": 1.84}, {"member": "Mo (bcc)", "note": "For Hf as an interstitial, or on a site beside an interstitial Mo atom, at the boundary: at its highest point along [001] the two sides have sheared by 0.4 Å, which one defect couldn't do to a wide boundary, so that barrier may depend on the cell's width. For Hf as an interstitial, or on a site beside an interstitial Mo atom, at the boundary: its highest hop along [001] moves 6 atoms at once, by 9.8 Å in all, in a cell only 9.3 Å wide, so its barrier may depend on that width.", "r²SCAN": 2.99, "PBEsol": 2.85, "RPBE": 2.82}, {"member": "Rh (fcc)", "r²SCAN": 2.03, "PBEsol": 2.17, "RPBE": 1.88}, {"member": "Ir (fcc)", "note": "For Hf as an interstitial, or on a site beside an interstitial Ir atom, at the boundary: in this narrow cell it can travel through its periodic image, by a closed row of displaced atoms or by leaving a part of itself behind, which is no lone defect's route. Such forms, and the hops whose proposed paths do so, were set aside. ", "r²SCAN": 3.37, "PBEsol": 3.47, "RPBE": 3.15}], "agreement": {"margin": 0.05, "all methods": {"on_each_member's_sign": {"agree": 4, "disagree": 0}, "on_each_pair's_order": {"agree": 5, "disagree": 1}}, "PBEsol against r²SCAN": {"on_each_member's_sign": {"agree": 4, "disagree": 0}, "on_each_pair's_order": {"agree": 5, "disagree": 1}, "mean_difference": 0.025, "mean_absolute_difference_as_percent_of_the_mean_size": 3.6, "mean_absolute_difference_in_changes_between_members_as_percent_of_their_mean_size": 19.1}, "RPBE against r²SCAN": {"on_each_member's_sign": {"agree": 4, "disagree": 0}, "on_each_pair's_order": {"agree": 5, "disagree": 0, "too_close_to_tell": 1}, "mean_difference": -0.2, "mean_absolute_difference_as_percent_of_the_mean_size": 7.6, "mean_absolute_difference_in_changes_between_members_as_percent_of_their_mean_size": 7.7}}}, {"quantity": "segregation energy of the lowest state, in eV (negative where it's bound)", "methods_and_checks": ["r²SCAN forms and saddles in the DFT code, from a learned potential's search, with the other methods as single points on those structures, scaled to their own lattices. They're at 0 K, with one defect in a small periodic cell. Each activation energy counts from the lowest state in its own cell, so a boundary that binds the mover can have a higher one than the crystal and still carry more. H, B, C, N and O were made to travel only as interstitials. This sort missed its lab check, of activation energies in metals. Differences between guests in one metal were off by 0.41 eV, or 148% of their measured size. Differences between metals' self-diffusion were off by 0.50 eV, or 54% of their measured size. Most guests' measurements are of the triple product, which includes segregation, and were compared with the route's top over the guest in the perfect crystal. The median of three of our higher-energy boundaries stood for a polycrystal. Each was taken in its easiest direction, though a real polycrystal needs the harder ones too."], "members": [{"member": "Cu (fcc)", "note": "For Hf in place of Cu, with one Cu vacancy, at the boundary: in this narrow cell it can travel through its periodic image, by a closed row of displaced atoms or by leaving a part of itself behind, which is no lone defect's route. Such forms, and the hops whose proposed paths do so, were set aside. For Hf as an interstitial, or on a site beside an interstitial Cu atom, at the boundary: in this narrow cell it can travel through its periodic image, by a closed row of displaced atoms or by leaving a part of itself behind, which is no lone defect's route. Such forms, and the hops whose proposed paths do so, were set aside. ", "r²SCAN": -1.52, "PBEsol": -1.52, "RPBE": -1.25}, {"member": "Mo (bcc)", "note": "For Hf as an interstitial, or on a site beside an interstitial Mo atom, at the boundary: at its highest point along [001] the two sides have sheared by 0.4 Å, which one defect couldn't do to a wide boundary, so that barrier may depend on the cell's width. For Hf as an interstitial, or on a site beside an interstitial Mo atom, at the boundary: its highest hop along [001] moves 6 atoms at once, by 9.8 Å in all, in a cell only 9.3 Å wide, so its barrier may depend on that width.", "r²SCAN": -0.3, "PBEsol": -0.3, "RPBE": -0.31}, {"member": "Rh (fcc)", "r²SCAN": -0.65, "PBEsol": -0.83, "RPBE": -0.65}, {"member": "Ir (fcc)", "note": "For Hf as an interstitial, or on a site beside an interstitial Ir atom, at the boundary: in this narrow cell it can travel through its periodic image, by a closed row of displaced atoms or by leaving a part of itself behind, which is no lone defect's route. Such forms, and the hops whose proposed paths do so, were set aside. ", "r²SCAN": -1.04, "PBEsol": -1.15, "RPBE": -1.04}], "agreement": {"margin": 0.05, "all methods": {"on_each_member's_sign": {"agree": 4, "disagree": 0}, "on_each_pair's_order": {"agree": 6, "disagree": 0}}, "PBEsol against r²SCAN": {"on_each_member's_sign": {"agree": 4, "disagree": 0}, "on_each_pair's_order": {"agree": 6, "disagree": 0}, "mean_difference": -0.0725, "mean_absolute_difference_as_percent_of_the_mean_size": 8.3, "mean_absolute_difference_in_changes_between_members_as_percent_of_their_mean_size": 16.0}, "RPBE against r²SCAN": {"on_each_member's_sign": {"agree": 4, "disagree": 0}, "on_each_pair's_order": {"agree": 6, "disagree": 0}, "mean_difference": 0.065, "mean_absolute_difference_as_percent_of_the_mean_size": 8.0, "mean_absolute_difference_in_changes_between_members_as_percent_of_their_mean_size": 20.7}}}, {"quantity": "activation energy in the easiest direction less the perfect crystal's, in eV", "methods_and_checks": ["r²SCAN forms and saddles in the DFT code, from a learned potential's search, with the other methods as single points on those structures, scaled to their own lattices. They're at 0 K, with one defect in a small periodic cell. Each activation energy counts from the lowest state in its own cell, so a boundary that binds the mover can have a higher one than the crystal and still carry more. H, B, C, N and O were made to travel only as interstitials. This sort missed its lab check, of activation energies in metals. Differences between guests in one metal were off by 0.41 eV, or 148% of their measured size. Differences between metals' self-diffusion were off by 0.50 eV, or 54% of their measured size. Most guests' measurements are of the triple product, which includes segregation, and were compared with the route's top over the guest in the perfect crystal. The median of three of our higher-energy boundaries stood for a polycrystal. Each was taken in its easiest direction, though a real polycrystal needs the harder ones too."], "members": [{"member": "Cu (fcc)", "note": "For Hf in place of Cu, with one Cu vacancy, at the boundary: in this narrow cell it can travel through its periodic image, by a closed row of displaced atoms or by leaving a part of itself behind, which is no lone defect's route. Such forms, and the hops whose proposed paths do so, were set aside. For Hf as an interstitial, or on a site beside an interstitial Cu atom, at the boundary: in this narrow cell it can travel through its periodic image, by a closed row of displaced atoms or by leaving a part of itself behind, which is no lone defect's route. Such forms, and the hops whose proposed paths do so, were set aside. ", "r²SCAN": 0.45, "PBEsol": 0.36, "RPBE": 0.39}, {"member": "Mo (bcc)", "note": "For Hf as an interstitial, or on a site beside an interstitial Mo atom, at the boundary: at its highest point along [001] the two sides have sheared by 0.4 Å, which one defect couldn't do to a wide boundary, so that barrier may depend on the cell's width. For Hf as an interstitial, or on a site beside an interstitial Mo atom, at the boundary: its highest hop along [001] moves 6 atoms at once, by 9.8 Å in all, in a cell only 9.3 Å wide, so its barrier may depend on that width.", "r²SCAN": -1.41, "PBEsol": -1.36, "RPBE": -1.11}, {"member": "Rh (fcc)", "r²SCAN": -1.51, "PBEsol": -1.69, "RPBE": -1.4}, {"member": "Ir (fcc)", "note": "For Hf as an interstitial, or on a site beside an interstitial Ir atom, at the boundary: in this narrow cell it can travel through its periodic image, by a closed row of displaced atoms or by leaving a part of itself behind, which is no lone defect's route. Such forms, and the hops whose proposed paths do so, were set aside. ", "r²SCAN": -0.81, "PBEsol": -1.05, "RPBE": -0.76}], "agreement": {"margin": 0.05, "all methods": {"on_each_member's_sign": {"agree": 4, "disagree": 0}, "on_each_pair's_order": {"agree": 6, "disagree": 0}}, "PBEsol against r²SCAN": {"on_each_member's_sign": {"agree": 4, "disagree": 0}, "on_each_pair's_order": {"agree": 6, "disagree": 0}, "mean_difference": -0.115, "mean_absolute_difference_as_percent_of_the_mean_size": 13.4, "mean_absolute_difference_in_changes_between_members_as_percent_of_their_mean_size": 14.8}, "RPBE against r²SCAN": {"on_each_member's_sign": {"agree": 4, "disagree": 0}, "on_each_pair's_order": {"agree": 6, "disagree": 0}, "mean_difference": 0.1, "mean_absolute_difference_as_percent_of_the_mean_size": 12.4, "mean_absolute_difference_in_changes_between_members_as_percent_of_their_mean_size": 17.6}}}, {"quantity": "activation energy of that mover's dilute flux in the easiest direction less the perfect crystal's, in eV (with the segregation energy counted)", "methods_and_checks": ["r²SCAN forms and saddles in the DFT code, from a learned potential's search, with the other methods as single points on those structures, scaled to their own lattices. They're at 0 K, with one defect in a small periodic cell. Each activation energy counts from the lowest state in its own cell, so a boundary that binds the mover can have a higher one than the crystal and still carry more. H, B, C, N and O were made to travel only as interstitials. This sort missed its lab check, of activation energies in metals. Differences between guests in one metal were off by 0.41 eV, or 148% of their measured size. Differences between metals' self-diffusion were off by 0.50 eV, or 54% of their measured size. Most guests' measurements are of the triple product, which includes segregation, and were compared with the route's top over the guest in the perfect crystal. The median of three of our higher-energy boundaries stood for a polycrystal. Each was taken in its easiest direction, though a real polycrystal needs the harder ones too."], "members": [{"member": "Cu (fcc)", "note": "For Hf in place of Cu, with one Cu vacancy, at the boundary: in this narrow cell it can travel through its periodic image, by a closed row of displaced atoms or by leaving a part of itself behind, which is no lone defect's route. Such forms, and the hops whose proposed paths do so, were set aside. For Hf as an interstitial, or on a site beside an interstitial Cu atom, at the boundary: in this narrow cell it can travel through its periodic image, by a closed row of displaced atoms or by leaving a part of itself behind, which is no lone defect's route. Such forms, and the hops whose proposed paths do so, were set aside. ", "r²SCAN": -1.07, "PBEsol": -1.17, "RPBE": -0.86}, {"member": "Mo (bcc)", "note": "For Hf as an interstitial, or on a site beside an interstitial Mo atom, at the boundary: at its highest point along [001] the two sides have sheared by 0.4 Å, which one defect couldn't do to a wide boundary, so that barrier may depend on the cell's width. For Hf as an interstitial, or on a site beside an interstitial Mo atom, at the boundary: its highest hop along [001] moves 6 atoms at once, by 9.8 Å in all, in a cell only 9.3 Å wide, so its barrier may depend on that width.", "r²SCAN": -1.71, "PBEsol": -1.67, "RPBE": -1.42}, {"member": "Rh (fcc)", "r²SCAN": -2.16, "PBEsol": -2.52, "RPBE": -2.05}, {"member": "Ir (fcc)", "note": "For Hf as an interstitial, or on a site beside an interstitial Ir atom, at the boundary: in this narrow cell it can travel through its periodic image, by a closed row of displaced atoms or by leaving a part of itself behind, which is no lone defect's route. Such forms, and the hops whose proposed paths do so, were set aside. ", "r²SCAN": -1.85, "PBEsol": -2.2, "RPBE": -1.8}], "agreement": {"margin": 0.05, "all methods": {"on_each_member's_sign": {"agree": 4, "disagree": 0}, "on_each_pair's_order": {"agree": 6, "disagree": 0}}, "PBEsol against r²SCAN": {"on_each_member's_sign": {"agree": 4, "disagree": 0}, "on_each_pair's_order": {"agree": 6, "disagree": 0}, "mean_difference": -0.192, "mean_absolute_difference_as_percent_of_the_mean_size": 12.5, "mean_absolute_difference_in_changes_between_members_as_percent_of_their_mean_size": 42.5}, "RPBE against r²SCAN": {"on_each_member's_sign": {"agree": 4, "disagree": 0}, "on_each_pair's_order": {"agree": 6, "disagree": 0}, "mean_difference": 0.165, "mean_absolute_difference_as_percent_of_the_mean_size": 9.7, "mean_absolute_difference_in_changes_between_members_as_percent_of_their_mean_size": 24.0}}}]}